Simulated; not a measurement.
{"formula": "Ba(AsF6)2", "space_group": "P1", "property": "dielectric response", "method": {"name": "r²SCAN perturbation theory for the field, and r²SCAN+rVV10 finite displacements for the vibrations, at 0 K", "program": "dft", "known_error": "In our tests against measurements, in r²SCAN, electronic permittivities of main-group and closed-shell compounds were typically 4% too high (65 crystals), and static ones under 20 were 4% off (85, mostly measured at room temperature)."}, "notes": ["The indices and the reflectance, at normal incidence, hold well below the gap and above the vibrations, and the polarisability is by Clausius and Mossotti's relation. A single permittivity is a mean over directions, and the single index and the reflectance follow from the mean electronic permittivity. The principal indices are listed lowest first, and the birefringence is their spread.", "Tensors have x along a and y in the plane of a and b, and a Born tensor is that of the atom at its site's listed position, with a row for each direction of the field. An element's sites are numbered in the structure's order.", "The listed frequencies are harmonic, at Γ and transverse, with each degenerate set given once. Stability away from Γ wasn't calculated.", "The static permittivity is for a cell that keeps its shape, so it leaves out any part from a piezoelectric strain.", "The remaining notes are on the crystal's structure and ground state.", "The gap of a halide in r²SCAN+rVV10 is typically 25 to 35% too narrow, by our tests."], "values": {"static_permittivity": 4.54, "electronic_permittivity": 2.04, "ionic_permittivity": 2.5, "refractive_index": 1.43, "principal_refractive_indices": [1.423, 1.429, 1.436], "birefringence": 0.013, "reflectance_below_the_gap": 0.031, "electronic_polarisability_Å3_per_formula_unit": 13.0, "static_permittivity_tensor": [[4.88, 0, -0.22], [0, 4.89, -0.01], [-0.22, -0.01, 3.85]], "electronic_permittivity_tensor": [[2.03, 0, 0.01], [0, 2.06, 0], [0.01, 0, 2.03]], "born_charges_e": [{"site": "Ba", "mean": 2.6, "tensor": [[2.56, 0, 0.07], [0, 2.81, 0.01], [0.01, 0, 2.42]]}, {"site": "As1", "mean": 3.85, "tensor": [[3.77, 0, -0.04], [-0.11, 3.84, 0.02], [0, -0.08, 3.94]]}, {"site": "As2", "mean": 3.85, "tensor": [[3.8, -0.02, -0.02], [0.1, 3.82, 0.03], [0.02, 0.12, 3.93]]}, {"site": "F1", "mean": -0.98, "tensor": [[-0.82, -0.1, -0.23], [-0.11, -1.05, 0.2], [-0.21, 0.16, -1.09]]}, {"site": "F2", "mean": -0.85, "tensor": [[-1.02, -0.32, -0.06], [-0.31, -0.79, -0.09], [-0.06, -0.09, -0.74]]}, {"site": "F3", "mean": -0.85, "tensor": [[-1.01, 0.33, -0.07], [0.32, -0.8, 0.08], [-0.06, 0.08, -0.75]]}, {"site": "F4", "mean": -0.74, "tensor": [[-0.61, 0.14, 0.09], [0.14, -0.88, -0.14], [0.11, -0.19, -0.73]]}, {"site": "F5", "mean": -0.98, "tensor": [[-0.82, 0.09, -0.23], [0.1, -1.04, -0.2], [-0.21, -0.17, -1.08]]}, {"site": "F6", "mean": -0.73, "tensor": [[-0.62, -0.13, 0.09], [-0.14, -0.87, 0.14], [0.11, 0.2, -0.71]]}, {"site": "F7", "mean": -0.98, "tensor": [[-1.03, -0.23, 0.22], [-0.21, -1.0, 0.36], [0.19, 0.35, -0.92]]}, {"site": "F8", "mean": -0.73, "tensor": [[-0.65, -0.1, -0.15], [-0.08, -0.6, -0.15], [-0.19, -0.16, -0.94]]}, {"site": "F9", "mean": -0.98, "tensor": [[-1.02, 0.22, 0.21], [0.21, -1.01, -0.37], [0.18, -0.34, -0.91]]}, {"site": "F10", "mean": -0.87, "tensor": [[-0.95, -0.2, 0.14], [-0.22, -0.91, 0.22], [0.15, 0.21, -0.74]]}, {"site": "F11", "mean": -0.72, "tensor": [[-0.64, 0.1, -0.17], [0.08, -0.6, 0.13], [-0.2, 0.14, -0.93]]}, {"site": "F12", "mean": -0.87, "tensor": [[-0.93, 0.22, 0.14], [0.24, -0.93, -0.23], [0.14, -0.22, -0.74]]}], "infrared_active_frequencies_cm-1": [42, 50, 69, 85, 92, 94, 98, 105, 116, 120, 127, 145, 234, 236, 247, 249, 252, 257, 355, 357, 358, 363, 364, 367, 369, 376, 378, 393, 395, 414, 483, 495, 528, 538, 627, 645, 673, 674, 733, 739, 754, 778], "permittivity_that_each_adds": [0.05, 0.23, 0.29, 0.21, 0.01, 0.09, 0.17, 0.07, 0.06, 0.11, 0.17, 0.17, 0.0, 0.0, 0.0, 0.0, 0.0, 0.0, 0.02, 0.01, 0.03, 0.06, 0.06, 0.12, 0.04, 0.0, 0.06, 0.08, 0.09, 0.0, 0.02, 0.01, 0.03, 0.01, 0.04, 0.0, 0.06, 0.03, 0.02, 0.04, 0.04, 0.0], "other_optical_frequencies_cm-1": [], "highest_polar_longitudinal_frequency_cm-1": 784}, "structure": {"cell": {"a": 4.907, "b": 5.307, "c": 9.556, "alpha": 76.6, "beta": 74.54, "gamma": 62.52}, "sites": [["Ba", "1a", 0, 0, 0], ["As", "1a", 0.4859, 0.5433, 0.2646], ["As", "1a", 0.9002, 0.6747, 0.7371], ["F", "1a", 0.0508, 0.512, 0.9065], ["F", "1a", 0.1001, 0.8836, 0.7138], ["F", "1a", 0.0845, 0.7476, 0.2861], ["F", "1a", 0.2105, 0.407, 0.652], ["F", "1a", 0.4546, 0.4612, 0.0965], ["F", "1a", 0.4509, 0.2412, 0.3538], ["F", "1a", 0.5191, 0.8523, 0.1496], ["F", "1a", 0.5228, 0.6446, 0.4104], ["F", "1a", 0.5892, 0.9331, 0.8489], ["F", "1a", 0.6913, 0.4653, 0.7942], ["F", "1a", 0.7356, 0.8453, 0.5885], ["F", "1a", 0.8889, 0.3548, 0.2093]], "relaxed_in": "r²SCAN+rVV10", "starting_structure": "a guess, made by putting other elements into another crystal's structure, and relaxing or resizing it with learned potentials"}, "ground_state": {"method": "r²SCAN+rVV10", "program": "dft", "energy_above_hull_meV_per_atom": 0, "magnetic_order": "none"}, "notes_on_the_results": {"notes": ["Light that passes straight through the layers has indices of 1.426 and 1.436, which differ by 0.010.", "For a field straight across the layers the static permittivity is 3.85. Of the 2.50 that the ions add to the mean permittivity, 0.29 comes from the vibration at 69 cm⁻¹ (kinetic energy 62% F, 23% Ba and 15% As), 0.23 from that at 50 cm⁻¹ (58% F, 28% As and 15% Ba) and 0.21 from that at 85 cm⁻¹ (70% F and 22% Ba). The polar vibrations' mean frequency, weighted by what each adds and taken over inverse squares, is 99 cm⁻¹. That leaves out those under 50 cm⁻¹, which together add only 0.05.", "The lowest optical vibration's kinetic energy is 65% F and 32% As, and the highest one's 76% F and 24% As."]}, "run_times": {"this_property": ["r²SCAN+rVV10 finite-difference Γ-point phonons with their ground state (15 atoms, 60 k-points): 3.5 min on 16 vCPUs (AMD EPYC).", "r²SCAN DFPT permittivity and Born charges with their ground state (15 atoms, 60 k-points, further k-points of its own for the field's response): 15 s on 16 vCPUs (AMD EPYC).", "Together these used 59 vCPU-minutes."]}}